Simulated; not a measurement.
{"formula": "HgB4O6F2", "space_group": "P-1", "property": "effective masses", "method": {"name": "r²SCAN without spin–orbit coupling or phonons, as the bare bands' conductivity masses, averaged over each edge's carriers at 300 K", "program": "The DFT code and BoltzTraP2 26.3.1", "known_error": "We have no test on bands as narrow as its holes', whose masses depend strongly on the functional, and whose real carriers often hop as small polarons, while in our tests the electrons' masses of 12 semiconductors were 8% off HSE06's."}, "notes": ["A carrier's mass is the harmonic mean over directions.", "The distance to the next band is the least at one k-point, among the states within 0.1 eV of the edge.", "Coordinates of k are in the reciprocal axes of the conventional cell.", "The remaining notes are on the crystal's structure and ground state.", "The gap in r²SCAN is typically 20 to 30% too narrow, by our tests."], "caution": "The crystal's structure or ground state is in some doubt; see the notes after the results.", "values": {"electron_mass_mₑ": 1.1, "electron_masses_by_direction_mₑ": {"at 17° from b": 0.67, "at 7° from [10−1]": 1.3, "at 27° from the normal to the bc plane": 1.8}, "electron_mass_within_layers_mₑ": 0.95, "electron_density_of_states_mass_mₑ": 1.1, "effective_density_of_conduction_states_at_300_K_per_cm3": 2.9e+19, "conduction_bottom_at": "Γ", "distance_to_the_next_conduction_band_eV": 0.35, "hole_mass_mₑ": 5.2, "hole_masses_by_direction_mₑ": {"at 15° from [110]": 2.1, "at 12° from the normal to the ab plane": 15, "at 16° from [1−10]": 24}, "hole_mass_within_layers_mₑ": 4.0, "hole_density_of_states_mass_mₑ": 7.8, "effective_density_of_valence_states_at_300_K_per_cm3": 5.5e+20, "valence_top_at": "zone-boundary point k = (0, 0.5, −0.5)", "distance_to_the_next_valence_band_eV": 0.01}, "structure": {"cell": {"a": 5.995, "b": 6.402, "c": 9.527, "alpha": 106.33, "beta": 97.66, "gamma": 116.88}, "sites": [["Hg", "2i", 0.1202, 0.4554, 0.2606], ["B", "2i", 0.0493, 0.2191, 0.8445], ["B", "2i", 0.2808, 0.0308, 0.7139], ["B", "2i", 0.3034, 0.3909, 0.6587], ["B", "2i", 0.4336, 0.1369, 0.2575], ["O", "2i", 0.1283, 0.0332, 0.8061], ["O", "2i", 0.1245, 0.3809, 0.7519], ["O", "2i", 0.2285, 0.8995, 0.1835], ["O", "2i", 0.3265, 0.8324, 0.6851], ["O", "2i", 0.3789, 0.2042, 0.6501], ["O", "2i", 0.4383, 0.3613, 0.2764], ["F", "2i", 0.1785, 0.3841, 1.001], ["F", "2i", 0.1771, 0.3508, 0.51]], "relaxed_in": "r²SCAN", "starting_structure": "a guess, made by putting other elements into another crystal's structure, and relaxing or resizing it with learned potentials"}, "ground_state": {"method": "r²SCAN", "program": "dft", "energy_above_hull_meV_per_atom": 0, "magnetic_order": "none"}, "notes_on_the_results": {"notes": ["The remaining notes are on the crystal's structure and ground state.", "The crystal's relaxation moved far from the starting structure."]}, "run_times": {"this_property": ["r²SCAN single point with band energies, 5 runs (26 atoms, 40 k-points): from 15 s (bands at 157 k-points) to 40 s (bands at 320 k-points) on 16 vCPUs (Intel Xeon), summing to 2.4 min.", "BoltzTraP2, band interpolation and Boltzmann transport (26 atoms, 8 bands, 533 irreducible k-points): 10 s on 4 vCPUs (AMD EPYC).", "Together these used 39 vCPU-minutes."]}}